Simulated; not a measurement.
{"series": "Wet etching by H₃O⁺ (hydrolysis), with 3 further water molecules: Si–OSiH₃, with OH or CH₃ on the centre", "what_changes": "the number of CH₃ groups on the centre", "about": "These values are gathered from the members' own records, and the series may have further members that aren't given here. A pair of members is compared in the methods that have both. The methods disagree on it if two put it in opposite orders, each by more than any stated margin, and it's otherwise too close to tell if one is within that margin. Signs are counted likewise. A percentage is null where the mean size is within the margin. Agreement between methods doesn't show that they're right.", "quantities": [{"quantity": "the free-energy barrier at 25 °C, in kJ/mol, as the largest rise from the separate reactants, their complex or an intermediate", "methods_and_checks": ["Each cluster is a free molecule, whose name gives the bond that breaks after a dash, or as atoms 1 and 2 of its SMILES, and one step's rate isn't a film's etch rate. The functionals' values are def2-TZVPD single points by PySCF 2.15.1, in SMD water unless another continuum is named, on B3LYP-D4's structures, which a learned potential proposed, and with B3LYP-D4's vibrations. Any CCSD(T) is Psi4 1.11's DLPNO, with MP2's correction to the basis limit and ωB97M-V's solvation. The separate reactants are the cluster alone, and the etchant with its waters, each at 1 mol/L but for water, which is pure. Every method's barrier is along the path whose top is the lowest found by ωB97M-V, though it may start from a minimum beside that path, and every method's highest free energy is on that same path, which needn't be the lowest by the other methods. These calculations missed their check against measurements. ωB97M-V's barriers are 13 kJ/mol (17%) off on average for molecules in water, and order 49 of 53 clearly different pairs rightly, but its differences are about as far off as the measured ones are large. Against films' etch rates it's 27 kJ/mol (30%) off for Si, Ge and their compounds, and 44 (54%) too low for metals' oxides. It orders only 24 of 35 clear pairs of films rightly, and wrongly makes nitride faster than silica in dilute HF, and Ge slower than Si in H₂O₂.", "H₃O⁺ has to stay beside the bond, and one of its own few waters attacks, so its barrier is probably higher than in a bath. ", "Water's own path also runs in such a bath, so a barrier above water's doesn't mean that this etchant slows the step."], "members": [{"member": "Si(OH)₃–OSiH₃", "note": "Associative.", "PBE0-D3(BJ)": 86.2, "r²SCAN-D4": 81.3, "LC-ωPBE-D3(BJ)": 86.9, "CCSD(T)": 91.8, "ωB97M-V in C-PCM": 84.5}, {"member": "Si(CH₃)(OH)₂–OSiH₃", "note": "Associative.", "PBE0-D3(BJ)": 87.5, "r²SCAN-D4": 85.2, "LC-ωPBE-D3(BJ)": 88.7, "CCSD(T)": 94.6, "ωB97M-V in C-PCM": 86.9}, {"member": "Si(CH₃)₂(OH)–OSiH₃", "note": "Associative.", "PBE0-D3(BJ)": 103.3, "r²SCAN-D4": 100.5, "LC-ωPBE-D3(BJ)": 105.2, "ωB97M-V in C-PCM": 99.6}, {"member": "Si(CH₃)₃–OSiH₃", "note": "Direct.", "PBE0-D3(BJ)": 98.8, "r²SCAN-D4": 101.2, "LC-ωPBE-D3(BJ)": 96.4, "CCSD(T)": 99.5, "ωB97M-V in C-PCM": 98.4}]}, {"quantity": "the path's highest free energy above the separate reactants at 25 °C, in kJ/mol", "methods_and_checks": ["Each cluster is a free molecule, whose name gives the bond that breaks after a dash, or as atoms 1 and 2 of its SMILES, and one step's rate isn't a film's etch rate. The functionals' values are def2-TZVPD single points by PySCF 2.15.1, in SMD water unless another continuum is named, on B3LYP-D4's structures, which a learned potential proposed, and with B3LYP-D4's vibrations. Any CCSD(T) is Psi4 1.11's DLPNO, with MP2's correction to the basis limit and ωB97M-V's solvation. The separate reactants are the cluster alone, and the etchant with its waters, each at 1 mol/L but for water, which is pure. Every method's barrier is along the path whose top is the lowest found by ωB97M-V, though it may start from a minimum beside that path, and every method's highest free energy is on that same path, which needn't be the lowest by the other methods. These calculations missed their check against measurements. ωB97M-V's barriers are 13 kJ/mol (17%) off on average for molecules in water, and order 49 of 53 clearly different pairs rightly, but its differences are about as far off as the measured ones are large. Against films' etch rates it's 27 kJ/mol (30%) off for Si, Ge and their compounds, and 44 (54%) too low for metals' oxides. It orders only 24 of 35 clear pairs of films rightly, and wrongly makes nitride faster than silica in dilute HF, and Ge slower than Si in H₂O₂.", "H₃O⁺ has to stay beside the bond, and one of its own few waters attacks, so its barrier is probably higher than in a bath. ", "Water's own path also runs in such a bath, so a barrier above water's doesn't mean that this etchant slows the step."], "members": [{"member": "Si(OH)₃–OSiH₃", "PBE0-D3(BJ)": 86.2, "r²SCAN-D4": 81.3, "LC-ωPBE-D3(BJ)": 86.9, "CCSD(T)": 91.8, "ωB97M-V in C-PCM": 84.5}, {"member": "Si(CH₃)(OH)₂–OSiH₃", "PBE0-D3(BJ)": 87.5, "r²SCAN-D4": 85.2, "LC-ωPBE-D3(BJ)": 88.7, "CCSD(T)": 94.6, "ωB97M-V in C-PCM": 86.9}, {"member": "Si(CH₃)₂(OH)–OSiH₃", "PBE0-D3(BJ)": 103.3, "r²SCAN-D4": 100.5, "LC-ωPBE-D3(BJ)": 105.2, "ωB97M-V in C-PCM": 99.6}, {"member": "Si(CH₃)₃–OSiH₃", "PBE0-D3(BJ)": 98.8, "r²SCAN-D4": 101.2, "LC-ωPBE-D3(BJ)": 96.4, "CCSD(T)": 99.5, "ωB97M-V in C-PCM": 98.4}]}]}